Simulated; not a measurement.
{"formula": "Mg2AlGe", "space_group": "P2_1/m", "property": "plasma frequency and Fermi velocity", "method": {"name": "r²SCAN", "program": "The DFT code and BoltzTraP2 26.3.1", "known_error": "In our tests on 28 metals, its plasma frequencies missed the measured ones by 13% in the median and were mostly too high, most of all in the magnets Fe and FeSn, at 1.7 and 2.6 times the measured."}, "notes": ["BoltzTraP2 interpolated the bands from 960 irreducible k-points. The sums over the Fermi surface are at 300 K, without spin–orbit coupling. The plasma frequency is Drude's, unscreened. All electrons are taken to have one mean free path λ, which isn't calculated. Correlations that make electrons heavier are left out."], "caution": "The crystal's structure or ground state is in some doubt; see the notes after the results.", "structure": {"cell": {"a": 5.785, "b": 3.952, "c": 6.861, "beta": 100.72}, "sites": [["Mg", "2e", 0.107, 0.25, 0.3715], ["Mg", "2e", 0.7098, 0.25, 0.9125], ["Al", "2e", 0.5897, 0.25, 0.3682], ["Ge", "2e", 0.2005, 0.25, 0.7944]], "relaxed_in": "r²SCAN", "starting_structure": "a guess, made by putting other elements into a known structure and scaling its cell"}, "values": {"plasma_frequency_eV": 4.64, "rms_fermi_velocity_1e5_m_per_s": 8.72, "resistivity_times_mean_free_path_1e-16_ohm_m2": 21.4, "lowest_plasma_frequency_eV": 3.44, "highest_plasma_frequency_eV": 5.43, "resistivity_times_mean_free_path_along_best_axis_1e-16_ohm_m2": 16.3, "resistivity_times_mean_free_path_along_worst_axis_1e-16_ohm_m2": 34.8}, "ground_state": {"method": "r²SCAN", "program": "dft", "energy_above_hull_meV_per_atom": 172, "magnetic_order": "none"}, "notes_on_the_results": {"notes": ["The plasma frequency is 5.43 eV along b, 4.84 at 20° from the normal to the ab plane and 3.44 at 20° from a, with a root mean square of 4.64. On their own k-mesh, these sums have 0.21 states per eV and atom at the Fermi level.", "The resistivity times λ is 16.3 × 10⁻¹⁶ Ω m² along b, 20.1 at 9° from [101] and 34.8 at 19° from [10−1], with a harmonic mean of 21.4.", "The remaining notes are on the crystal's structure and ground state.", "The crystal's relaxation moved far from the starting structure."]}, "run_times": {"this_property": ["r²SCAN single point with band energies, 5 runs (8 atoms, 280 k-points): from 6 s (bands at 131 k-points) to 14 s (bands at 960 k-points) on 16 vCPUs (Intel Xeon), summing to 56 s.", "BoltzTraP2, band interpolation and Boltzmann transport, 3 runs (8 atoms): from 11 s (8 bands, 372 irreducible k-points) to 13 s (6 bands, 960 irreducible k-points) on 4 vCPUs, summing to 36 s.", "Together these used 17 vCPU-minutes."]}}